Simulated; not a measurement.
{"film": "amorphous In–Sn–Zn oxide (In:Sn:Zn = 1:1:1)", "defect": "an oxygen vacancy", "series": "Oxygen vacancies in amorphous In–Sn–Zn oxide (In:Sn:Zn = 1:1:1), from site to site", "method": "Plane-wave PAW DFT in our DFT code, at the one k-point (¼, ¼, ¼) and at the film's own fixed lattice. r²SCAN found the structures, with the middle of a smooth cutoff at 330 eV in the searches and then at 540 eV. HSE06, DD-PBE0 and HISS are single points at those structures, at 510 eV. DD-PBE0 has 1/ε∞ = 0.256 of exact exchange, by the film's calculated ε∞, and HISS is a double range-separated hybrid. An even number of electrons was relaxed without spin, and then tested for a lower magnetic state in r²SCAN, but in the hybrids only at saddles with a narrow gap. \"HSE06, relaxed\" is no single point, but has each structure converged again in HSE06. At each charge DFT relaxed starting structures about the site, and for a full shell that stayed there a learned potential proposed more. The lowest form at the site was taken, which needn't be the lowest in the cell. Where hops were searched, it then settled, step by step, into any lower minimum that it reaches with its electrons kept, either over less than 0.2 eV or, if that minimum is no hop away, by a way no higher than its lowest hop. Values are for the settled form unless they say otherwise. A vacancy lies at that O site of the perfect film which is left over when all O are matched to those by the least movement, so it can move while trapped electrons stay on some of the same metals. An ionised one often settles at another site, and its main level then includes that move. Annealing, which wasn't done, would let an ionised one find lower sites and the glass close up further about it, and so raise its levels. Where no other start held two electrons, some moved metals or an O by 1 to 3 Å to make room for them, and how fast such a form arises is unknown. A hop moves an O or H by over 1.5 Å to another site, or changes what an H is bonded to. It keeps any trapped electrons at every minimum and saddle on its way, and in r²SCAN has a barrier back of at least 0.15 eV. Its barrier is r²SCAN's highest saddle over the start, with no zero-point energy or correction for images. Where it has several, those within 0.1 eV of that one were tested too, and some lower ones, as where its prefactor is large. Its rate adds the waiting time over any of them that lengthens the wait by a quarter or more in some method. An untested one may still be the slowest. A rate is along that one way, and counts no time in any minimum but the start. A hop's end may fall further. A single hop may be undone, so these aren't the activation energies of diffusion. Climbing-image nudged elastic bands (NEBs) ran towards the likeliest neighbouring minima. A saddle was sought at each hump, and any that converged was relaxed down both sides, until saddles, or NEBs with no hump, joined the two ends, or a few rounds had run. The lowest hops found are given, with each sort of end in turn. Rates are from harmonic transition-state theory with quantum modes and no thermal expansion, times Skodje and Truhlar's tunnelling factor for a parabolic barrier. A prefactor is one saddle's rate divided by exp(−barrier/kT), so it includes the zero-point energy, which the barrier leaves out. Every method's rate has r²SCAN's prefactor, in which any other mode within 15 cm⁻¹ of zero counts as 15. The modes are the whole cell's, at the lower cutoff. Structures and charges are r²SCAN's. A metal counts as bonded to O and to H within 2.65 and 2.45 Å for In, 2.6 and 2.35 Å for Sn and 2.5 and 2.25 Å for Zn. A bond to O is broken or made if it passes that by 0.15 Å on both sides. Coordinates are in Å from the O, the vacant site, the H or the middle of two H.", "film's_making": "The film is modelled by 6 cubic and periodic cells of 150 atoms, with no surface and no hydrogen of their own. They're fully oxidised (In at +3, Sn at +4, Zn at +2), so no cation dopes them, and they have no carriers. A learned potential cooled each from a melt, at 30 K/ps from 1,900 to 700 K, at no pressure. Its cations began mixed at random, and cells so small can't show whether they would separate. 1 more of this film's cells was dropped for beginning to crystallise. r²SCAN relaxed the cells to zero pressure, though a cube keeps a shear stress, mostly of 1 to 2 GPa, and aged them: it put a vacancy (neutral, and +2) or a proton at each O, or a hydride beside each metal atom, relaxed, undid that and relaxed again, and kept forms that were over 0.04 eV lower with no O–O or metal–metal bond. A wider search can still find lower ones. A sputtered or ALD film isn't made so, and its structure may differ.", "known_errors": "A random sample of defects was repeated, across some tens of amorphous oxides of In or Sn with various other cations. At the same structures, 55 r²SCAN barriers differed in VASP by 0.04 eV (root mean square; 5% of their mean). Against the RPA at the same structures, 227 barriers differed by 14% of their mean in r²SCAN, 8% in HSE06, 7% in DD-PBE0 and 18% in HISS (root mean squares). On average r²SCAN's were 7% lower, and HISS's 7% higher. The following tests are of the same methods in amorphous In–Ga–Zn oxides, and not in this film. At 34 sites r²SCAN's search was repeated with twice the effort and another seed. Of their 50 lowest barriers, 37 stayed within 0.05 eV. The rest moved by a median of 24%, and three several-fold, mostly as the defect began in another form. At the full cutoff and with opposite finite differences, 12 hops' r²SCAN prefactors moved by 0.08 of a decade (root mean square; 20%), but the harmonic approximation itself wasn't tested. Converged again in cells eight times as large, in r²SCAN at the lower cutoff, 61 barriers moved by 0.10 eV (root mean square; 12% of their mean), and most where the defect rearranges the film widely. Nine more had saddles whose filled level lay over r²SCAN's conduction edge or within 0.3 eV of it, and at least four of those ionised. Even with their electrons kept at the defect, the nine fell by 25% on average (17% in HSE06 at those structures), and two by over 75%. ", "lab_check": "Nothing that this method gives for defects in this film has been checked against measurements. Against six measured amorphous oxides with Sn or Mg, HSE06's gaps were on average 31% too narrow, and HISS's and DD-PBE0's 12 and 15% off (root mean squares). What follows is of the same method in oxides of In, Ga and Zn alone. We found no measured barrier or rate that is known to be this defect's, so these values are unchecked. Models of films' anneals and transistors' drift that were built on like calculations have missed their tests against measurements.", "cell": {"atoms": "In20 Sn20 Zn20 O90", "side_Å": 12.47, "film's_density_g/cm³": 6.49}, "site": "cell 5, site 117 (Sn2Zn2), an O that was chosen at random, apart from its cell's others", "charges": [{"charge": "+2", "start": {"vacant_O_site_in_the_perfect_film": {"its_metals_(and_how_many_O_each_has)": "Zn at 2.04 Å (4 O), Sn at 2.07 Å (6 O), Zn at 2.08 Å (4 O), Sn at 2.14 Å (6 O)", "Bader_charge_e": -1.3, "electron's_potential_energy_over_the_mean_at_O_eV": -0.44}}, "search": "12 relaxations at neighbouring places, 41 NEBs and 39 saddles", "hops": [{"hop": "the vacancy moves", "saddles_on_the_way": 2, "film's_change": {"furthest_move": "O by 3.21 Å", "move_over_0.5_Å": "5 O, 3 Zn and 1 In", "bonds_broken": "1 In–O, 2 Sn–O and 2 Zn–O", "bonds_made": "1 In–O, 2 Sn–O and 5 Zn–O"}, "saddle": {"its_unstable_mode_moves_most": "O", "moving_O's_metals": "Sn at 2.00 Å (5 O), Zn at 2.08 Å (4 O), Sn at 2.24 Å (6 O), Sn at 2.49 Å (6 O)", "atoms_within_3.5_Å_of_the_moving_O_xyz": "O 0.00 0.00 0.00; Sn 0.70 1.65 0.90; Zn -0.52 -0.66 -1.90; Sn -1.11 -1.09 1.61; Sn 2.16 -1.15 0.44; O 0.57 -2.12 1.29; O 1.80 0.23 1.95; O -0.55 2.69 -0.32; O -0.24 -2.47 -1.51; O -2.54 -1.65 0.25; O -2.03 0.35 -2.41; O 2.15 2.59 -0.13; O -2.16 0.38 2.58; Zn -3.36 -0.16 -0.84", "imaginary_wavenumber_cm⁻¹": 67}, "end": {"metals_about_the_emptied_site": "Sn2"}, "end_over_the_start_eV": {"r²SCAN": -0.32, "HSE06": -0.33, "DD-PBE0": -0.32, "HISS": -0.29, "HSE06, relaxed": -0.32}, "barrier_eV": {"r²SCAN": 0.3, "HSE06": 0.41, "DD-PBE0": 0.42, "HISS": 0.55, "HSE06, relaxed": 0.43}, "barrier's_range_across_methods": {"eV": 0.24, "percent_of_their_mean": 58}, "repeats": [{"method": "Exact exchange with RPA correlation in our DFT code, on r²SCAN's orbitals, with a screening cutoff of 200 eV and at the same k-point and structures. The program warns of so coarse a mesh, but in one InGaZnO₄ cell a 2×2×2 one moved a level and two barriers by under 0.01 eV (about 1% of a barrier).", "barrier_eV": 0.46}], "zero-point_change_eV": -0.04, "rates": {"100 °C": {"prefactor_THz": 8.4, "log10_of_the_rate_per_second": {"r²SCAN": 8.8, "HSE06": 7.3, "DD-PBE0": 7.2, "HISS": 5.5, "HSE06, relaxed": 7.1}, "range_in_decades": 3.3}, "250 °C": {"prefactor_THz": 7.2, "log10_of_the_rate_per_second": {"r²SCAN": 9.9, "HSE06": 8.9, "DD-PBE0": 8.8, "HISS": 7.6, "HSE06, relaxed": 8.7}, "range_in_decades": 2.4}, "400 °C": {"prefactor_THz": 6.8, "log10_of_the_rate_per_second": {"r²SCAN": 10.6, "HSE06": 9.7, "DD-PBE0": 9.7, "HISS": 8.7, "HSE06, relaxed": 9.6}, "range_in_decades": 1.8}}}, {"hop": "the vacancy moves", "saddles_on_the_way": 2, "at_the_highest": "a rearrangement on the way", "film's_change": {"furthest_move": "O by 2.85 Å", "move_over_0.5_Å": "3 O and 2 Zn", "bonds_broken": "1 Sn–O and 2 Zn–O", "bonds_made": "1 Sn–O and 5 Zn–O"}, "saddle": {"its_unstable_mode_moves_most": "Zn", "moving_O's_metals": "Zn at 2.03 Å (5 O), Sn at 2.10 Å (5 O), Sn at 2.12 Å (6 O)", "atoms_within_3.5_Å_of_the_moving_O_xyz": "O 0.00 0.00 0.00; Zn -0.07 -2.03 -0.10; Sn 2.03 0.47 -0.29; Sn -1.68 0.59 1.14; Zn -1.31 0.38 -2.13; O -0.53 -1.29 -2.17; O 1.56 1.81 1.18; O -2.79 -0.01 -0.50; O -1.42 2.49 0.83; O 2.18 -0.61 -2.02; O -0.62 0.55 2.99; O 2.96 -0.95 0.68; Sn 0.31 3.20 0.28; O 0.08 -2.36 2.20; O -2.41 -1.18 1.87; O -1.78 -2.92 -0.32; O 1.60 -3.11 0.08", "imaginary_wavenumber_cm⁻¹": 52}, "end": {"metals_about_the_emptied_site": "Sn2Zn"}, "end_over_the_start_eV": {"r²SCAN": -1.37, "HSE06": -1.3, "DD-PBE0": -1.3, "HISS": -1.16, "HSE06, relaxed": -1.29}, "barrier_eV": {"r²SCAN": 0.31, "HSE06": 0.39, "DD-PBE0": 0.4, "HISS": 0.55, "HSE06, relaxed": 0.39}, "barrier's_range_across_methods": {"eV": 0.24, "percent_of_their_mean": 59}, "zero-point_change_eV": -0.07, "rates": {"100 °C": {"prefactor_THz": 81.0, "log10_of_the_rate_per_second": {"r²SCAN": 9.7, "HSE06": 8.7, "DD-PBE0": 8.6, "HISS": 6.4, "HSE06, relaxed": 8.7}, "range_in_decades": 3.3}, "250 °C": {"prefactor_THz": 63.0, "log10_of_the_rate_per_second": {"r²SCAN": 10.8, "HSE06": 10.1, "DD-PBE0": 10.0, "HISS": 8.5, "HSE06, relaxed": 10.1}, "range_in_decades": 2.3}, "400 °C": {"prefactor_THz": 57.0, "log10_of_the_rate_per_second": {"r²SCAN": 11.4, "HSE06": 10.9, "DD-PBE0": 10.8, "HISS": 9.6, "HSE06, relaxed": 10.9}, "range_in_decades": 1.8}}}, {"hop": "the vacancy moves", "saddles_on_the_way": 2, "film's_change": {"furthest_move": "O by 2.66 Å", "move_over_0.5_Å": "6 O, 3 Zn and 1 In", "bonds_broken": "1 In–O, 1 Sn–O and 2 Zn–O", "bonds_made": "1 In–O, 1 Sn–O and 3 Zn–O"}, "saddle": {"its_unstable_mode_moves_most": "O", "moving_O's_metals": "Sn at 1.90 Å (5 O), Sn at 1.91 Å (5 O)", "atoms_within_3.5_Å_of_the_moving_O_xyz": "O 0.00 0.00 0.00; Sn 0.47 -1.74 -0.59; Sn -1.30 1.40 -0.06; O 2.13 1.23 0.88; O 0.28 2.44 -0.98; O 2.23 -0.68 -1.28; O -1.33 -2.32 0.26; In 2.23 1.48 -1.24; O -2.92 0.43 0.46; O -0.96 2.61 1.47; O 1.51 -2.95 0.58", "imaginary_wavenumber_cm⁻¹": 110}, "end": {"metals_about_the_emptied_site": "Sn2Zn"}, "end_over_the_start_eV": {"r²SCAN": -1.09, "HSE06": -1.1, "DD-PBE0": -1.11, "HISS": -1.15, "HSE06, relaxed": -1.09}, "barrier_eV": {"r²SCAN": 0.32, "HSE06": 0.18, "DD-PBE0": 0.17, "HISS": -0.04, "HSE06, relaxed": 0.19}, "barrier's_range_across_methods": {"eV": 0.35, "percent_of_their_mean": 214}, "zero-point_change_eV": 0.05, "other_saddles_that_slow_it": [{"over_r²SCAN's_highest_eV": {"r²SCAN": -0.27, "HSE06": -0.13, "DD-PBE0": -0.12, "HISS": 0.08}, "imaginary_wavenumber_cm⁻¹": 34, "zero-point_change_eV": 0.0, "prefactor_THz": {"100 °C": 1.8, "250 °C": 1.9, "400 °C": 1.9}}], "rates": {"100 °C": {"prefactor_THz": 0.32, "log10_of_the_rate_per_second": {"r²SCAN": 7.2, "HSE06": 9.1, "DD-PBE0": 9.2, "HSE06, relaxed": 8.9}, "range_in_decades": 2.0}, "250 °C": {"prefactor_THz": 0.41, "log10_of_the_rate_per_second": {"r²SCAN": 8.6, "HSE06": 9.9, "DD-PBE0": 10.0, "HSE06, relaxed": 9.8}, "range_in_decades": 1.4}, "400 °C": {"prefactor_THz": 0.46, "log10_of_the_rate_per_second": {"r²SCAN": 9.3, "HSE06": 10.3, "DD-PBE0": 10.4, "HSE06, relaxed": 10.2}, "range_in_decades": 1.1}}, "notes": ["No rate is given where the highest saddle counted, with its zero-point energy, is under 2kT, or where it would pass kT/h, as the theory then fails.", "Its rates count the other saddle given too, while the barrier and the prefactor beside them are those of r²SCAN's highest alone. A height over it is from single points at both saddles, as the search left them, with spin tested only at a narrow gap. Relaxed HSE06 takes HSE06's."]}]}, {"charge": "0", "start": {"vacant_O_site_in_the_perfect_film": {"its_metals_(and_how_many_O_each_has)": "Zn at 2.04 Å (4 O), Sn at 2.07 Å (6 O), Zn at 2.08 Å (4 O), Sn at 2.14 Å (6 O)", "Bader_charge_e": -1.3, "electron's_potential_energy_over_the_mean_at_O_eV": -0.44}, "trapped_electrons": {"of_the_highest_filled_level": "Sn with 5 O has 16% (and gains 0.64 e), Sn with 5 O has 12% (and gains 0.44 e)", "closest_of_those_metals": "Sn–Sn at 2.85 Å, against 3.09 in the perfect film"}}, "search": "13 relaxations at neighbouring places, 23 NEBs and 22 saddles", "ionising": "It can give electrons to the conduction band. In r²SCAN the lowest such way found has its top 0.62 eV over the start. That is only an upper bound, and has no rate, since the band lies well over its true edge at this k-point.", "hops": [{"hop": "the vacancy moves", "saddles_on_the_way": 2, "film's_change": {"furthest_move": "O by 2.91 Å", "move_over_0.5_Å": "1 O", "bonds_broken": "1 In–O and 1 Sn–O", "bonds_made": "1 Sn–O and 2 Zn–O"}, "saddle": {"its_unstable_mode_moves_most": "O", "moving_O's_metals": "Zn at 2.05 Å (4 O), Sn at 2.08 Å (5 O), In at 2.20 Å (6 O), Sn at 2.56 Å (5 O)", "atoms_within_3.5_Å_of_the_moving_O_xyz": "O 0.00 0.00 0.00; Zn -0.99 0.33 -1.76; Sn -1.03 -1.29 1.27; In 0.95 1.96 0.34; Sn 2.28 -1.09 -0.37; O -0.71 -2.52 -0.34; O -1.09 2.50 0.86; O 2.62 0.89 -1.16; O -1.39 0.09 2.81; O 0.39 0.18 -3.13; O 1.03 1.65 2.50; O 0.54 2.71 -1.65; O 0.10 -2.54 2.31; O -2.10 1.94 -1.93", "imaginary_wavenumber_cm⁻¹": 161}, "end": {"trapped_electrons": {"of_the_highest_filled_level": "Sn with 4 O has 32% (and gains 0.99 e)"}, "metals_about_the_emptied_site": "InSn2"}, "end_over_the_start_eV": {"r²SCAN": -0.93, "HSE06": -0.99, "DD-PBE0": -1.01, "HISS": -1.08, "HSE06, relaxed": -0.99}, "barrier_eV": {"r²SCAN": 0.59, "HSE06": 0.79, "DD-PBE0": 0.86, "HISS": 1.19, "HSE06, relaxed": 0.81}, "barrier's_range_across_methods": {"eV": 0.59, "percent_of_their_mean": 70}, "zero-point_change_eV": -0.05, "rates": {"100 °C": {"prefactor_THz": 24.0, "log10_of_the_rate_per_second": {"DD-PBE0": 1.8}}, "250 °C": {"prefactor_THz": 20.0, "log10_of_the_rate_per_second": {"DD-PBE0": 5.0}}, "400 °C": {"prefactor_THz": 18.0, "log10_of_the_rate_per_second": {"DD-PBE0": 6.8}}}, "notes": ["At the saddle, in r²SCAN, HSE06, HISS and relaxed HSE06, the highest filled level lies over the conduction edge or within 0.3 eV of it, so in a larger cell the band may take its electrons.", "At the saddle, in HISS, two electrons are unpaired, though the structure was found without spin.", "At the saddle, the program warns of gap_may_close in HISS and relaxed HSE06."]}], "notes": ["The search went on past any minimum in which its electrons stayed on the same two metals, or in the same lone pair of a Sn, Sb or Ge, and counted that as its own site.", "At the start, in r²SCAN, the highest filled level lies over the conduction edge or within 0.3 eV of it, so in a larger cell the band may take its electrons."]}], "note_on_the_runs": "A run of rough relaxations has up to four, with the time of all and the steps of the longest.", "run_times": ["rough r²SCAN relaxations of a search, in our DFT code, 7 runs (149 atoms): 122 to 2,035 s each on 4 vCPUs (AMD EPYC, Intel Xeon).", "rough r²SCAN bands, with their saddles and descents, in our DFT code, 64 runs (149 atoms): 274 to 3,956 s each on 4 vCPUs (AMD EPYC, Intel Xeon).", "r²SCAN saddle search and single point, in our DFT code, 5 runs (149 atoms): 252 to 657 s each on 8 vCPUs (AMD EPYC, Intel Xeon).", "single points in HSE06, DD-PBE0, HISS, with the search for lower states, in our DFT code, 8 runs (149 atoms): 41 to 199 s each on one H100.", "HSE06 saddle search and single point, in our DFT code, 4 runs (149 atoms): 29 to 36 s each on one H100.", "r²SCAN relaxation and single point, in our DFT code, 4 runs (149 atoms): 186 to 605 s each on 8 vCPUs (AMD EPYC, Intel Xeon).", "HSE06 relaxation and single point, in our DFT code, 4 runs (149 atoms): 22 to 28 s each on one H100.", "the whole cell's rough r²SCAN force constants, by finite differences, in our DFT code, 7 runs (149 atoms): 138 to 180 s each on one H100.", "single point with r²SCAN, then the RPA, in our DFT code, 3 runs (149 atoms): 73 to 76 s each on one H100.", "single points in r²SCAN, HSE06, DD-PBE0, HISS, with the search for lower states, in our DFT code, 2 runs (149 atoms): 37 to 52 s each on one H100."]}